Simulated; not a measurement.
{"material": "perovskite CaGeO₃, stress-free", "wanted": "its energy against competing phases", "series": ["perovskite CaMO₃, stress-free: M changes", "perovskite AGeO₃, stress-free: A changes"], "method": "Plane-wave PAW DFT in VASP 6.6.1 (a patched build, r10), at 0 K and without spin, in a neutral periodic cell, Ca₄Ge₄O₁₂. It has a cutoff of 600 eV, mostly the GW potentials, a correction for Pulay stress, and 16 k-points, moved a quarter of a step off Γ. The learned potential PET-MAD searched for distortions from 34 shaken starts, and PBEsol relaxed its lowest minimum. Each functional relaxed the atoms and the lattice itself, and went on downhill wherever a vibration at Γ was unstable, alone or with a strain, whose stiffness was taken from the learned potential. So only distortions with this cell's period were tried. Each other phase has its own search and relaxations, in a cell and on a k-mesh of its own. The ilmenite-type, 4H hexagonal and defect-pyrochlore cells had no test of their vibrations in DFT. HSE06's energies are for the r²SCAN+rVV10 structures, as PBEsol's on a fine k-mesh plus the hybrid's change from it on a coarse one.", "definitions": "A formula unit is that of the undoped host, CaGeO₃, with its share of any added or missing atoms. Energies have no zero-point or thermal part, and no surfaces. A cell's framework is the bonds of the cations on Ge's sites, up to 1.3 times each one's mean length. The cell counts as its phase while it keeps most of the ideal framework's bonds, gains few others, and keeps roughly its shape, so it may be tilted, distorted, or rebuilt around a dopant. Coordinations are Hoppe's effective ones.", "known_errors": ["These energies have no check against measurements for such oxides.", "In four cases, finer k-meshes moved these energies by up to 1.5 meV per formula unit (6% of that difference), and HSE06's by up to 4 meV (1% of that one).", "The learned potential slightly favours polar forms. Of the first 135 cells that were searched again from another seed, two ended lower, by 1 and 4 meV per formula unit. "], "the ilmenite-type phase's energy over the perovskite one's, in meV per formula unit": {"r²SCAN+rVV10": 154.0, "PBEsol": 27.2, "LDA": 123.9, "HSE06": -2.5, "methods_agree_on_the_sign": "no"}, "the 4H hexagonal phase's energy over the perovskite one's, in meV per formula unit": {"r²SCAN+rVV10": 335.3, "PBEsol": 243.2, "LDA": 342.6, "HSE06": 211.4, "methods_agree_on_the_sign": "yes"}, "the defect-pyrochlore phase's energy over the perovskite one's, in meV per formula unit": {"r²SCAN+rVV10": 1399.6, "PBEsol": 1211.0, "LDA": 1299.4, "HSE06": 1252.0, "methods_agree_on_the_sign": "yes"}, "each_phase_in_r²SCAN+rVV10": {"perovskite": {"space_group": "Pnma", "a_b_c_A": [3.723, 3.723, 3.719], "volume_per_formula_unit_A3": 51.55, "mean_bond_A_and_coordination": {"Ca": [2.45, 8.2], "Ge": [1.899, 6.0]}, "framework's_bonds": {"ideal": 24, "lost": 0, "new": 0}, "largest_shift_from_an_ideal_site_A": 0.38, "HSE06_gap_eV": 3.99}, "ilmenite-type": {"space_group": "R-3", "a_b_c_A": [5.142, 5.142, 15.066], "volume_per_formula_unit_A3": 57.49, "mean_bond_A_and_coordination": {"Ca": [2.312, 5.6], "Ge": [1.918, 5.9]}, "framework's_bonds": {"ideal": 12, "lost": 0, "new": 0}, "largest_shift_from_an_ideal_site_A": 0.15, "HSE06_gap_eV": 5.88}, "4H hexagonal": {"space_group": "P31c", "a_b_c_A": [5.347, 5.347, 9.072], "volume_per_formula_unit_A3": 56.16, "mean_bond_A_and_coordination": {"Ca": [2.399, 6.4], "Ge": [1.902, 6.0]}, "framework's_bonds": {"ideal": 24, "lost": 0, "new": 0}, "largest_shift_from_an_ideal_site_A": 0.72, "HSE06_gap_eV": 4.83}, "defect-pyrochlore": {"space_group": "Fd-3m", "a_b_c_A": [9.792, 9.792, 9.792], "volume_per_formula_unit_A3": 58.68, "mean_bond_A_and_coordination": {"Ca": [2.403, 6.0], "Ge": [1.899, 6.0]}, "framework's_bonds": {"ideal": 24, "lost": 0, "new": 0}, "largest_shift_from_an_ideal_site_A": 0.15, "HSE06_gap_eV": 1.44}}, "run_times": ["a search with the learned potential PET-MAD, 4 runs (10 to 20 atoms): 28 to 166 s each on 16 vCPUs (AMD EPYC, Intel Xeon).", "PBEsol permittivity and Born charges by perturbation theory in Quantum ESPRESSO (20 atoms): 908 s on 16 vCPUs (AMD EPYC).", "PBEsol forces on displaced atoms in Quantum ESPRESSO, 3 runs (20 atoms): 190 to 219 s each on 16 vCPUs (AMD EPYC, Intel Xeon)."]}